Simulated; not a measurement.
{"formula": "Sr3AgSbO6", "space_group": "R-3c", "property": "orbital make-up of the electronic states", "method": {"name": "r²SCAN, with Löwdin's projections of the states", "program": "our DFT code", "known_error": "In our tests on 61 crystals, our DFT code and VASP agreed within 0.05 eV on a centre and 1 point on a share nine times in ten, but another choice of orbitals often changes a share by 10 to 60% of itself, and typically moves a centre by 0.1 eV, or by 0.3 for an early metal's d and 0.7 for a metal's p."}, "notes": ["Our DFT code projects the states on free atoms' orbitals, made orthogonal by Löwdin's method, and our own script averages over energy, so counts and shares are approximate.", "A shell's centre is the mean energy of the middle 80% of its filled states, over all its element's atoms, and its marks are the means around their 10% and 90% points. Its count includes its share of the bonds, so a formally empty shell has one too.", "What a shell has below the lowest energy that is counted, as in the 2s bands of N, O and F, is left out, so its count can be short.", "Energies are from the valence-band top, and states are counted down to −12 eV, or −17 for Sb 5s. A shell may have gaps between its marks, so its centre is a mean and needn't be a level. Weight in a distant band can pull a mark far out, and the centre too.", "The shares of the highest filled and the lowest empty state are means over any states that are degenerate with them. Those within 0.3 eV can differ, since a flatter band nearby can outweigh that state.", "The empty d shell of Sr is projected on for the shares, and not for the counts.", "The d shell of Sr is wide enough to take in part of the neighbours' states, so its weight in the filled states can be too high.", "These states are calculated without spin–orbit coupling, which would split Sb 5p.", "The remaining notes are on the crystal's structure and ground state.", "r²SCAN puts Cu's and Ag's filled d levels too high, so such a compound's gap is typically 0.8 to 1.5 eV too narrow, and can close."], "caution": "Some of these results are doubtful; see the notes after them.", "structure": {"cell": {"a": 9.722, "c": 11.971}, "sites": [["Ag", "6a", 0, 0, 0.25], ["Sr", "18e", 0.348, 0, 0.25], ["Sb", "6b", 0, 0, 0], ["O", "36f", 0.0246, 0.1811, 0.4048]], "relaxed_in": "r²SCAN", "starting_structure": "a guess, made by putting other elements into another crystal's structure, and relaxing or resizing it with learned potentials"}, "values": {"filled_shells": {"Ag 4d": {"electrons_per_atom": 9.9, "centre_eV": -2.11, "lower_mark_eV": -3.5, "upper_mark_eV": -0.3}, "Sb 5s": {"electrons_per_atom": 0.7, "centre_eV": -7.78, "lower_mark_eV": -8.6, "upper_mark_eV": -7.7}, "Sb 5p": {"electrons_per_atom": 1.1, "centre_eV": -4.58, "lower_mark_eV": -4.9, "upper_mark_eV": -3.9}, "O 2p": {"electrons_per_atom": 5.2, "centre_eV": -2.32, "lower_mark_eV": -4.6, "upper_mark_eV": -0.7}}, "shares_within_0.3_eV_of_the_valence_band_top_percent": {"O 2p": 57, "Ag 4d": 38, "Sr 4d": 3, "the rest": 2}, "shares_within_0.3_eV_of_the_conduction_band_bottom_percent": {"O 2p": 15, "Sb 5s": 7, "Sr 4d": 6, "Ag 4d": 2, "the rest": 71}, "shares_of_the_highest_filled_state_percent": {"O 2p": 63, "Ag 4d": 33, "Sr 4d": 2, "the rest": 2}, "shares_of_the_lowest_empty_state_percent": {"O 2p": 12, "Sb 5s": 7, "Sr 4d": 5, "Ag 4d": 2, "the rest": 75}}, "ground_state": {"method": "r²SCAN", "program": "our DFT code", "energy_above_hull_meV_per_atom": 0, "magnetic_order": "none"}, "notes_on_the_results": {"notes": ["The rest of the states lies in shells that aren't named, such as most elements' outer s, or in no orbital, as between the atoms. At the conduction-band bottom it is so large that the named shells are a poor description. Most metals' empty p shells aren't projected on, so their neighbours' counts and shares take in part of that weight."]}, "run_times": {"this_property": ["Our DFT code, r²SCAN single point with density of states, 2 runs (22 atoms, 4×4×4 k-mesh, 8×8×8 k-mesh for the density of states): 27 to 28 s each on 16 vCPUs (AMD EPYC).", "Of these, the runs added for the analysis of the shells (methods run: r²SCAN) used 7.5 vCPU-minutes.", "Of these, the runs added for the analysis of the band edges (methods run: r²SCAN) used 7.2 vCPU-minutes.", "A calculation may also rest on runs that weren't added for it."]}}